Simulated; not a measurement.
{"film": "amorphous In–Ga oxide (In:Ga = 1:5)", "defect": "one F in place of an O", "series": "F atoms in place of O in amorphous In–Ga oxide (In:Ga = 1:5), from site to site", "method": "Plane-wave PAW DFT in our DFT code, at the one k-point (¼, ¼, ¼) and at the film's own fixed lattice. r²SCAN found the structures, with the middle of a smooth cutoff at 330 eV in the searches and then at 540 eV. HSE06, DD-PBE0 and HISS are single points at those structures, at 510 eV. DD-PBE0 has 1/ε∞ = 0.298 of exact exchange, by the film's calculated ε∞, and HISS is a double range-separated hybrid. An even number of electrons was relaxed without spin, and then tested for a lower magnetic state in r²SCAN, but not in the hybrids. \"HSE06, relaxed\" is no single point, but has each structure converged again in HSE06. At each charge DFT relaxed starting structures about the site. Where a first round of those gave a form of the wanted sort, with an even number of electrons, a learned potential proposed more. The lowest form of that sort was taken, which needn't be the lowest in the cell. Where hops were searched, it then settled, step by step, into any lower minimum that it reaches with its charge kept, either over less than 0.2 eV or, if that minimum is no hop away, by a way no higher than its lowest hop. The film wasn't annealed about it. At +1 it's the ion F⁻ at the chosen O's site, or within 2.5 Å of it. At −1, r²SCAN searched for a form that traps two further electrons on metals, of which one lies within 4.2 Å of that site or of the ion. Where there is none, or the level (+1/−1) lies over the conduction edge, it's a shallow donor as far as this search shows, and any such trap is at most metastable. Its starts had the ion at or beside its site, so that form and level are for an ion that has had no time to diffuse away. Parting into a neutral vacancy and a distant ion is often lower, and is estimated apart, where both were calculated. That adds the vacancy's formation energy to that of the added ion that is its cell's lowest in r²SCAN, with no interaction or barrier. Charge 0 wasn't searched, since all three traps of one electron that we tested gave it to the band in a larger cell. A hop moves the defect by over 1.5 Å, or changes which anions are bonded to each other. It keeps its charge all the way, and in r²SCAN has a barrier back of at least 0.15 eV. Ways on which the charge leaves for a band weren't aimed at, and don't count. A move of under 2.5 Å counts only if the ion both loses a metal and gains one. Changing places with an O was hardly searched. A hop may only cross the void that it's in, and leaving that can take several times as much, so the lowest doesn't show how mobile it is. Its hops were aimed at places between the film's atoms. Most leave its own site vacant, though an O may move in. Those by way of a second vacancy, which may be far lower, weren't searched. A hop's barrier is r²SCAN's highest saddle over the start, with no zero-point energy or correction for images. Where it has several, those within 0.1 eV of that one were tested too, and some lower ones, as where its prefactor is large. Its rate adds the waiting time over any of them that lengthens the wait by a quarter or more in some method. An untested one may still be the slowest. A rate is along that one way, and counts no time in any minimum but the start. A hop's end may fall further. A single hop may be undone, so these aren't the activation energies of diffusion. Climbing-image nudged elastic bands (NEBs) ran towards the likeliest neighbouring minima. A saddle was sought at each hump, and any that converged was relaxed down both sides, until saddles, or NEBs with no hump, joined the two ends, or a few rounds had run. The lowest hops found are given, with each sort of end in turn. Rates are from harmonic transition-state theory with quantum modes and no thermal expansion, times Skodje and Truhlar's tunnelling factor for a parabolic barrier. A prefactor is one saddle's rate divided by exp(−barrier/kT), so it includes the zero-point energy, which the barrier leaves out. Every method's rate has r²SCAN's prefactor, in which any other mode within 15 cm⁻¹ of zero counts as 15. The modes are the whole cell's, at the lower cutoff. Structures and charges are r²SCAN's. A way that was still unjoined after a few rounds of NEBs was dropped, unless those put it under every joined hop, in which case more were run. In, Ga and Zn count as bonded to O, F or N within 2.65, 2.35 and 2.5 Å, and to Cl within 0.35 more. Two anions are bonded within 2.1 Å, or 2.3 with Cl. A metal's count of O leaves out an added O₂. Its bond to O is broken or made if it passes that length by 0.15 Å on both sides.", "film's_making": "The film is modelled by 8 cubic, periodic and stoichiometric cells of 180 atoms, with no surface and no hydrogen of their own. A learned potential cooled each from a melt, at 10 K/ps from 1,900 to 700 K, at no pressure. r²SCAN relaxed the cells to zero pressure, though a cube keeps a shear stress of about 1 GPa, and aged them: it put a vacancy (neutral, and +2) or a proton at each O, or a hydride beside each metal atom, relaxed, undid that and relaxed again, and kept any form that was over 0.04 eV lower with no O–O or metal–metal bond. A wider search can still find lower ones. A sputtered or ALD film isn't made so, and its structure may differ.", "known_errors": "At 14 sites of seven such defects in two compositions, r²SCAN's search was repeated with about twice the starts and paths. Two, of F and Cl in an O's place, found lower starts and hadn't ended. Of the others' 14 lowest barriers, eight stayed within 0.05 eV, and six fell, by 3 to 23%, so a lower hop is often missed. Converged again in cells four times as large, in r²SCAN at the lower cutoff, 13 barriers moved by 0.06 eV (root mean square; 4% of their mean), and one of them by about 20%. Another, which moves 26 atoms, didn't converge there. At the same structures, 94 r²SCAN barriers, none of them O₂'s, differed in VASP by 0.05 eV (root mean square; 4% of their mean), and the oxide ion's by 9%. Against the RPA at the same structures, 131 barriers of F, Cl, N₂ and the oxide ion differed by 8% in r²SCAN, 4% in HSE06, 5% in DD-PBE0 and 14% in HISS (root mean squares, over their mean of 1.3 eV). These defects' prefactors weren't tested, and nor was the harmonic approximation.", "lab_check": "We know of no measured barrier or rate that is surely this defect's, so these values are unchecked.", "cell": {"atoms": "In12 Ga60 O108", "side_Å": 12.98, "film's_density_g/cm³": 5.5}, "site": "cell 8, site 99 (InGa2), an O that was chosen at random, apart from its cell's others", "charges": [{"charge": "+1", "start": {"it_is": "a fluoride ion", "its_anions": [{"atom": "F", "its_metals_(and_how_many_O_each_has)": "Ga at 1.92 Å (4 O), Ga at 2.06 Å (4 O)", "Bader_charge_e": -0.81}]}, "search": "36 relaxations at neighbouring places, 34 NEBs and 32 saddles, some of which may be the same", "hops": [{"hop": "F moves to another place", "its_move_Å": 3.34, "its_metals": {"kept": "Ga", "lost": "Ga", "gained": "Ga"}, "from_its_site_at_the_start_and_the_end_Å": [0.7, 3.1], "an_O_ends_within_1_Å_of_where_it_was": false, "saddles_on_the_way": 1, "film's_change": {"furthest_move": "F by 3.34 Å", "move_over_0.5_Å": "1 F, 2 Ga and 1 O", "bonds_broken": "1 Ga–O", "bonds_made": "1 In–O and 2 Ga–O"}, "saddle": {"its_unstable_mode_moves_most": "F", "its_anions": [{"atom": "F", "its_metals_(and_how_many_O_each_has)": "Ga at 1.86 Å (4 O), Ga at 2.19 Å (4 O)", "Bader_charge_e": -0.78}], "atoms_within_3.5_Å_of_the_moving_F_xyz": "F 0.00 0.00 0.00; Ga -0.07 1.68 0.78; Ga -1.28 0.02 -1.78; O -1.53 1.58 -0.80; O 2.05 -0.97 0.94; O -0.72 -1.73 -1.77; O 1.54 1.63 1.75; O 1.87 -0.19 -2.14; Ga 2.88 -0.32 -0.63; O -1.27 1.70 2.16; Ga 0.94 -1.74 -2.61; Ga 2.09 0.01 2.64; O -0.42 0.52 -3.34; O -1.83 -2.86 0.67; O 0.40 -0.65 3.38; O -0.03 3.46 0.24", "imaginary_wavenumber_cm⁻¹": 72}, "end": {"it_is": "a fluoride ion", "its_anions": [{"atom": "F", "its_metals_(and_how_many_O_each_has)": "Ga at 1.87 Å (3 O), Ga at 2.06 Å (4 O)", "Bader_charge_e": -0.79}]}, "end_over_the_start_eV": {"r²SCAN": 0.6, "HSE06": 0.61, "DD-PBE0": 0.62, "HISS": 0.62, "HSE06, relaxed": 0.63}, "barrier_eV": {"r²SCAN": 1.24, "HSE06": 1.23, "DD-PBE0": 1.23, "HISS": 1.25, "HSE06, relaxed": 1.24}, "barrier's_range_across_methods": {"eV": 0.03, "percent_of_their_mean": 2}, "zero-point_change_eV": 0.01, "rates": {"100 °C": {"prefactor_THz": 0.48, "log10_of_the_rate_per_second": {"r²SCAN": -5.1, "HSE06": -4.9, "DD-PBE0": -5.0, "HISS": -5.3, "HSE06, relaxed": -5.1}, "range_in_decades": 0.4}, "250 °C": {"prefactor_THz": 0.49, "log10_of_the_rate_per_second": {"r²SCAN": -0.3, "HSE06": -0.1, "DD-PBE0": -0.2, "HISS": -0.4, "HSE06, relaxed": -0.3}, "range_in_decades": 0.3}, "400 °C": {"prefactor_THz": 0.5, "log10_of_the_rate_per_second": {"r²SCAN": 2.4, "HSE06": 2.5, "DD-PBE0": 2.5, "HISS": 2.3, "HSE06, relaxed": 2.4}, "range_in_decades": 0.2}}}], "barriers_of_the_other_hops_that_were_found,_in_r²SCAN_at_the_lower_cutoff_eV": [2.46, 2.71, 2.86]}], "note_on_the_runs": "A run of rough relaxations has up to four, with the time of all and the steps of the longest.", "run_times": ["rough r²SCAN relaxations of a search, in our DFT code, 10 runs (180 atoms): 327 to 1,539 s each on 4 vCPUs (AMD EPYC, AMD EPYC 9755, Intel Xeon).", "rough r²SCAN bands, with their saddles and descents, in our DFT code, 34 runs (180 atoms): 322 to 14,711 s each on 4 vCPUs (AMD EPYC, AMD EPYC 9755, Intel Xeon).", "r²SCAN saddle search and single point, in our DFT code (180 atoms): 365 s on 8 vCPUs (AMD EPYC 9755).", "single points in HSE06, DD-PBE0, HISS, with the search for lower states, in our DFT code, 2 runs (180 atoms): 45 to 46 s each on one H100.", "HSE06 saddle search and single point, in our DFT code (180 atoms): 32 s on one H100.", "r²SCAN relaxation and single point, in our DFT code (180 atoms): 258 s on 8 vCPUs (AMD EPYC 9755).", "HSE06 relaxation and single point, in our DFT code (180 atoms): 27 s on one H100.", "the whole cell's rough r²SCAN force constants, by finite differences, in our DFT code, 2 runs (180 atoms): 225 to 250 s each on one H100."]}